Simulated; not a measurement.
{"series": "Local modes of C_Si–Sc_Si in 4H-SiC, by charge", "what_changes": "the charge", "about": "These values are gathered from the members' own records, and the series may have further members that aren't given here. A pair of members is compared in the methods that have both. The methods disagree on it if two put it in opposite orders, each by more than any stated margin, and it's otherwise too close to tell if one is within that margin. Signs are counted likewise. A percentage is null where the mean size is within the margin. Agreement between methods doesn't show that they're right.", "quantities": [{"quantity": "the harmonic wavenumber of the highest local vibrational mode of the defect's light atoms and their neighbours, in cm⁻¹", "methods_and_checks": ["Plane-wave PAW DFT in VASP, by finite displacements, in cells of 64 to 224 sites. Each method relaxes the defect itself, on one fixed lattice. A mode counts as local only outside the host's phonon bands, so a defect with none may still vibrate faster than one whose mode lies in a gap between them. Another method's value is for the mode that is highest in r²SCAN, though it may not be that method's own highest. It's r²SCAN's value times their ratio, which may be from a smaller cell or fewer k-points. A small v is a vacancy. For modes of heavier atoms, r²SCAN passed a check against 45 measured lines in semiconductors, with none in an oxide. It found no mode for one. Its harmonic values of the rest were 2.0% off on average and 9% at worst, and its changes between defects in one host were 8% off, with the right sign in 269 of the 270 that were over 3%. HSE06 was about 2% off, and PBEsol and RPBE 3 to 4% too low."], "members": [{"member": "-1", "note": "In r²SCAN it lies in the gap between the host's phonon bands, from 627 to 740 cm⁻¹. It's mostly a motion of the atoms about the light ones.", "r²SCAN": 714.0, "RPBE": 719.0}, {"member": "0", "note": "In r²SCAN it lies 31% above the host's phonon bands. The light atom with the largest share is C (53%), which is nearest to C at 1.42 Å and C at 1.56 Å.", "r²SCAN": 1254.0, "HSE06": 1294.0, "PBEsol": 1240.0, "RPBE": 1239.0}], "agreement": {"margin": 10.0, "all methods": {"on_each_member's_sign": {"agree": 2, "disagree": 0}, "on_each_pair's_order": {"agree": 1, "disagree": 0}}, "RPBE against r²SCAN": {"on_each_member's_sign": {"agree": 2, "disagree": 0}, "on_each_pair's_order": {"agree": 1, "disagree": 0}, "mean_difference": -5.0, "mean_absolute_difference_as_percent_of_the_mean_size": 1.0, "mean_absolute_difference_in_changes_between_members_as_percent_of_their_mean_size": 3.7}}}]}